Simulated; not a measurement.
{"material": "R-3 Ba₂BiSbO₆(11-20) on Ia-3d Y₃Al₅O₁₂(110)", "family": "junctions of semiconductors and insulators", "design": {"substrate": "Y3Al5O12", "film": "Ba2BiSbO6", "fit": 1}, "method": "One abrupt interface between two stoichiometric slabs in vacuum, at 0 K, with the film strained to the substrate. Indices are on the axes of each space group's standard setting. Each crystal was relaxed beforehand in r²SCAN+rVV10 in VASP. The learned potential PET-MAD ranked its faces and endings, and with D3 chose the arrangement, and but for magnetic metals and some other magnets set the film's thinning and inner displacements and each slab's far face, which DFT holds as they are. r²SCAN+rVV10 in our DFT code (PAW, 480 eV, dipole correction) relaxed up to 6 Å on each side of the interface, and the same atoms of each slab alone, for up to three pairs of endings. The values are those of the pair with the highest work of separation less the cost of its two cuts, which is the potential's less what the bare slabs gain in DFT. That pair's bare substrate is then looked up in a table, made once beforehand, of the slabs that this library's calculations relaxed for the same cut of that face. The lowest in the same cell and on the same k-mesh is taken, unless one on another mesh, or in a smaller cell that tiles this one, is clearly lower. Any with more paired anions is passed over. The table's slab is run as it stands, in this cell and on this k-mesh, and here it's 0.26 J/m² lower than the search's own. So the work of separation, the substrate's bare levels and the dipole are that slab's. The bare film is the search's own, and may not be its lowest. The field that carries the joined cell's band edges to the interface is still fitted with the search's own slab. Band edges are those of the unstrained bulk crystals in HSE06, plus any spin–orbit shift, lined up by the atoms' potentials in each slab's middle, and followed to the interface along any field there. The spin–orbit shifts of Ba₂BiSbO₆ are HSE06's own, on that build. They're how far the whole zone's edges move, against the mean potential, when the coupling is turned on. The spin–orbit shifts of Y₃Al₅O₁₂ are from r²SCAN in VASP.", "check_against_measurements": {"summary": "The valence offsets were compared with published measurements on 103 pairs, whatever face was measured, and the conduction offsets on 40, many of them derived from measured gaps. They were 0.91 and 0.93 eV off (root mean square). Half of the valence offsets were within 0.38 eV, but 19 missed by over 1 eV, and the worst by 3.9 eV. Sorted afterwards, those with a face that is said to be made neutral by a partly filled plane, or with a warning of a field, did no better than predicting no change, and those with a gap of over 6 eV were about 1.2 eV off. The work and the dipole are unchecked. About a fifth of the library was added after this comparison: most of its magnets, ordered alloys and semimetals, every crystal of over 24 atoms, and those with Pr, Nd or a noble gas.", "properties": {"valence offset": {"bar": "missed, with a mean error in a change of 0.92 eV, against a bar of 0.35 and 1.76 for predicting no change", "least_change_taken_as_resolved": "0.95 eV"}, "conduction offset": {"bar": "missed, with a mean error in a change of 0.70 eV, against a bar of 0.35 and 1.42 for predicting no change", "least_change_taken_as_resolved": "0.95 eV"}}}, "warnings": ["Only those faces of Y₃Al₅O₁₂ that have small cells were tried, so it may have one of lower energy.", "Nothing tests how far the two crystals would react in time, or whether this interface could be grown. Other faces, endings or oxygen contents can give very different values."], "caution": "Some of these results are doubtful; see the notes after them.", "substrate": {"formula": "Y3Al5O12", "space_group": "Ia-3d", "lattice_lengths_A": [11.98, 11.98, 11.98], "face": "(110)", "cells_in_the_ending": 1, "outer_planes_before_relaxing": "O, YAl at 0.4 Å, O₃ at 1.0 Å, Y₂Al₂O₄ at 1.6 Å (the cut goes through a plane of O₄, and leaves it partly filled, with O)", "on_the_relaxed_bare_face": "each element's outermost atom lies at a depth of 0.0 Å for O, 0.6 Å for Y and 0.7 Å for Al", "hse06_gap_eV": 6.25, "r2scan_rvv10_gap_without_spin_orbit_coupling_eV": 5.06, "spin_orbit_coupling_included": true, "bare_ionisation_energy_eV": 7.45, "bare_electron_affinity_eV": 1.2}, "film": {"formula": "Ba2BiSbO6", "space_group": "R-3", "lattice_lengths_A": [6.066, 6.066, 14.669], "face": "(11-20)", "cells_in_the_ending": 1, "outer_planes_before_relaxing": "O₂, Ba₂BiSbO at 1.4 Å, O at 1.8 Å, O₃ at 2.9 Å (the cut goes through a plane of O₄, and leaves it partly filled, with O₂)", "on_the_relaxed_bare_face": "each element's outermost atom lies at a depth of 0.0 Å for O, 0.9 Å for Bi, 1.0 Å for Ba and 1.3 Å for Sb", "note": "The lattice lengths are the unstrained crystal's, and the bare levels the strained film's.", "hse06_gap_eV": 2.59, "r2scan_rvv10_gap_without_spin_orbit_coupling_eV": 2.34, "spin_orbit_coupling_included": true, "bare_ionisation_energy_eV": 5.64, "bare_electron_affinity_eV": 3.04}, "fit": "2 cells of Ba₂BiSbO₆(11-20) on 1 of Y₃Al₅O₁₂(110), with [1-100] along [1-1-1], in 101.5 Å² and 320 atoms; the film is strained by +0.0% and −1.2% in the plane and +0.7% along its normal", "values": {"valence_offset_eV": 1.36, "conduction_offset_eV": -2.3, "work_of_separation_J_per_m2": 1.46, "shortest_distance_across_A": 1.77, "interface_dipole_eV": -0.45, "alignment": "straddling (type I), with the lower conduction edge in Ba₂BiSbO₆ and the higher valence edge in Ba₂BiSbO₆"}, "standard_errors": {"valence_offset_eV": 0.06, "conduction_offset_eV": 0.06, "shortest_distance_across_A": 0.01, "interface_dipole_eV": 0.11}, "definitions": {"valence_offset_eV": "The film's valence edge less the substrate's.", "conduction_offset_eV": "The film's conduction edge less the substrate's.", "work_of_separation_J_per_m2": "The energy to part the interface into two relaxed slabs, with the film still strained.", "shortest_distance_across_A": "The shortest distance between an atom of the substrate and one of the film.", "interface_dipole_eV": "How far joining raises the film's levels against the substrate's, from where a common vacuum level puts them.", "standard_errors": "Rough allowances for tied endings or joined cells, a field in a slab, charge in r²SCAN's bands or a semimetal's gap on the k-mesh. They aren't statistical, and leave out the method's own error."}, "search": ["the learned potential PET-MAD, with D3's dispersion, relaxed 64 placings of 2 pairs of endings, and has a work of separation of 1.82 J/m² for this one, against its own bare slabs", "Y₃Al₅O₁₂ ends, before relaxing and in one cell of its face, in O, YAl at 0.4 Å, O₃ at 1.0 Å, Y₂Al₂O₄ at 1.6 Å (the cut goes through a plane of O₄, and leaves it partly filled, with O)", "Ba₂BiSbO₆ ends, before relaxing and in one cell of its face, in O₂, Ba₂BiSbO at 1.4 Å, O at 1.8 Å, O₃ at 2.9 Å (the cut goes through a plane of O₄, and leaves it partly filled, with O₂)"], "other_endings": ["with Ba₂BiSbO₆ ending in O₂, Ba₂BiSbO at 1.7 Å, O at 2.1 Å (the cut goes through a plane of O₃, and leaves it partly filled, with O₂), the search's own cells rank 0.04 J/m² behind in the same DFT, and that pair was taken no further", "another pair of endings ties with the first, in this ranking or in the potential's alone, so its values could have come first"], "bonding": "shortest distance across 1.77 Å (O–Al, the film's atom first); contacts within 1.17 times their covalent radii and 0.7 Å of both atoms' shortest: O–Al 3.0 per nm² at 1.77–1.90 Å, Bi–O 1.0 per nm² at 2.22 Å, O–Y 3.9 per nm² at 2.25–2.51 Å, Ba–O 4.9 per nm² at 2.31–3.21 Å", "structure": {"cell_A": [[10.375, 0.0, 0.0], [-3.458, 9.782, 0.0], [0.0, 0.0, 53.76]], "symbols": "O Y Al O O O Y Y Al Al O O O O O O O O Al Al Al Al O O O O O O O O Y Y Al Al O O O O Y Y Al Al O O O O Y Y Al Al O O O O O O O O Al Al Al Al O O O O O O O O Y Y Al Al O O O O Y Y Al Al O O O O Y Y Al Al O O O O O O O O Al Al Al Al O O O O O O O O Y Y Al Al O O O O Y Y Al Al O O O O Y Y Al Al O O O O O O O O Al Al Al Al O O O O O O O O Y Y Al Al O O O O Y Y Al Al O O O O Y Y Al Al O O O O O O O O Al Al Al Al O O O O O O O O Y Y Al Al O O O Y Al O O O O Ba Ba Bi Sb O O O O O O Ba Ba Bi Sb O O O O O O Ba Ba Bi Sb O O O O O O Ba Ba Bi Sb O O O O O O Ba Ba Bi Sb O O O O O O Ba Ba Bi Sb O O O O O O Ba Ba Bi Sb O O O O O O Ba Ba Bi Sb O O O O O O Ba Ba Bi Sb O O O O O O Ba Ba Bi Sb O O O O O O Ba Ba Bi Sb O O O O O O Ba Ba Bi Sb O O O", "substrate_atoms": 200, "positions_from_the_learned_potential_A": [[2.89, 2.3, 7.03], [6.27, 4.74, 7.39], [4.39, 2.21, 7.8], [6.03, 1.92, 7.13], [2.37, 5.06, 7.81], [-0.4, 4.88, 7.74], [1.13, 3.18, 7.9], [0.95, 6.58, 8.23], [4.17, 7.96, 8.44], [7.53, 1.71, 8.12], [9.15, 1.07, 8.03], [2.61, 8.51, 8.14], [7.46, 6.0, 8.48], [4.8, 3.78, 8.56], [4.73, 6.34, 8.37], [7.62, 3.45, 8.57], [0.26, 8.62, 9.11], [1.24, 1.22, 9.12], [10.16, 0.24, 9.32], [-1.57, 4.86, 9.17], [3.47, 4.93, 9.24], [1.76, 9.61, 9.36], [6.73, 1.01, 9.58], [5.3, 8.72, 9.49], [2.34, 3.56, 9.93], [-0.52, 6.25, 9.99], [-0.54, 3.62, 10.12], [2.37, 6.26, 10.1], [-2.57, 8.49, 10.18], [4.19, 1.4, 9.59], [6.21, 6.73, 10.23], [6.19, 3.14, 10.39], [2.49, 1.82, 10.15], [-0.86, 7.96, 10.26], [4.67, 4.9, 10.8], [7.5, 4.93, 10.83], [2.14, 9.02, 11.05], [9.82, 0.8, 11.04], [0.88, 4.87, 11.34], [7.76, 0.02, 11.47], [2.6, 7.35, 11.45], [9.49, 2.49, 11.4], [4.29, 7.56, 11.85], [7.8, 2.3, 11.87], [-0.49, 8.42, 11.97], [2.28, 1.38, 11.88], [4.28, 0.58, 12.48], [-2.61, 9.16, 12.4], [7.79, 5.51, 12.45], [4.31, 4.3, 12.41], [5.27, 2.79, 12.45], [6.8, 6.98, 12.48], [0.14, 3.12, 12.68], [1.59, 6.66, 12.68], [-0.89, 5.78, 12.82], [2.62, 4.0, 12.82], [5.65, 9.19, 13.34], [6.45, 0.59, 13.34], [6.92, 2.45, 13.51], [1.73, 2.45, 13.51], [5.19, 7.34, 13.51], [-0.0, 7.34, 13.51], [4.72, 5.48, 13.68], [7.38, 4.3, 13.68], [0.89, 8.89, 14.2], [0.84, 0.89, 14.2], [3.32, 1.77, 14.34], [-1.59, 8.01, 14.34], [8.51, 2.06, 14.51], [3.6, 7.72, 14.51], [-0.86, 4.28, 14.57], [2.59, 5.5, 14.57], [2.59, 9.17, 14.57], [9.51, 0.61, 14.57], [0.47, 6.26, 15.03], [1.26, 3.52, 15.03], [6.08, 7.16, 15.2], [6.02, 2.62, 15.2], [2.59, -0.0, 15.63], [6.05, 4.89, 15.63], [7.78, 7.34, 15.63], [4.32, 2.45, 15.63], [8.18, 5.67, 16.05], [3.92, 4.11, 16.05], [9.21, 0.08, 16.22], [2.9, 9.7, 16.22], [4.32, 7.95, 16.68], [7.78, 1.83, 16.68], [0.86, 3.06, 16.68], [0.86, 6.72, 16.68], [2.57, 6.26, 16.74], [-0.84, 3.52, 16.74], [4.02, 1.28, 16.91], [-2.29, 8.51, 16.91], [1.17, 1.36, 17.05], [0.56, 8.42, 17.05], [7.05, 3.83, 17.58], [5.05, 5.95, 17.58], [3.46, 4.89, 17.74], [5.19, -0.0, 17.74], [0.0, 0.0, 17.74], [-1.73, 4.89, 17.74], [-0.14, 5.95, 17.91], [1.87, 3.83, 17.91], [5.75, 8.42, 18.43], [6.35, 1.36, 18.43], [2.9, 8.51, 18.58], [9.21, 1.28, 18.58], [4.35, 3.52, 18.74], [7.75, 6.26, 18.74], [2.59, 1.83, 18.8], [-0.86, 7.95, 18.8], [6.05, 6.72, 18.8], [6.05, 3.06, 18.8], [-2.29, 9.7, 19.26], [4.02, 0.08, 19.26], [-1.26, 4.11, 19.43], [2.99, 5.67, 19.43], [4.32, 9.78, 19.86], [0.86, 4.89, 19.86], [-0.86, 2.45, 19.86], [2.59, 7.34, 19.86], [0.84, 2.62, 20.29], [0.89, 7.16, 20.29], [6.45, 3.52, 20.46], [5.65, 6.26, 20.46], [7.78, 5.5, 20.92], [4.32, 4.28, 20.92], [4.32, 0.61, 20.92], [-2.59, 9.17, 20.92], [-1.59, 7.72, 20.98], [3.32, 2.06, 20.98], [3.6, 8.01, 21.15], [8.51, 1.77, 21.15], [6.02, 0.89, 21.29], [6.08, 8.89, 21.29], [2.2, 4.3, 21.81], [-0.47, 5.48, 21.81], [-0.0, 7.34, 21.98], [5.19, 7.34, 21.98], [1.73, 2.45, 21.98], [6.92, 2.45, 21.98], [1.26, 0.59, 22.15], [0.47, 9.19, 22.15], [7.83, 4.0, 22.67], [4.3, 5.79, 22.63], [6.79, 6.67, 22.82], [5.31, 3.13, 22.77], [1.61, 6.97, 22.99], [0.14, 2.8, 22.99], [2.59, 9.16, 23.02], [9.51, 0.63, 23.08], [-0.83, 4.27, 23.06], [2.6, 5.51, 23.04], [7.39, 1.41, 23.5], [4.69, 8.41, 23.47], [2.6, 2.25, 23.66], [-0.89, 7.55, 23.66], [6.09, 4.87, 24.12], [-0.89, 9.77, 24.03], [4.29, 2.5, 24.05], [-2.57, 7.33, 24.12], [4.63, 0.8, 24.42], [-2.95, 9.02, 24.55], [2.34, 4.92, 24.66], [-0.51, 4.81, 24.69], [0.98, 3.12, 25.27], [0.96, 6.66, 25.28], [4.28, 7.87, 25.09], [7.77, 1.91, 25.15], [9.45, 1.35, 25.28], [2.61, 8.49, 25.23], [7.51, 6.14, 25.39], [4.7, 3.57, 25.37], [4.71, 6.21, 25.41], [7.5, 3.59, 25.62], [0.18, 8.74, 26.19], [1.62, 1.08, 26.33], [-3.38, 9.7, 26.27], [-1.6, 4.9, 26.28], [3.52, 4.94, 26.29], [5.04, 0.12, 26.01], [6.62, 1.05, 26.2], [5.32, 8.65, 26.26], [2.53, 3.5, 26.9], [-0.55, 6.29, 26.85], [-0.42, 3.63, 26.96], [2.42, 6.26, 26.88], [-2.61, 8.32, 27.22], [4.4, 1.2, 27.43], [6.12, 6.69, 27.19], [5.98, 3.1, 27.33], [2.76, 1.9, 27.47], [-0.95, 7.91, 27.3], [4.81, 4.93, 27.69], [7.65, 5.19, 28.02], [9.8, 0.55, 27.87], [7.71, 0.01, 27.79], [-0.81, 2.3, 27.95], [7.85, 2.18, 28.21], [5.07, 8.99, 46.73], [7.19, 4.56, 46.67], [-2.31, 9.29, 45.55], [2.74, 2.01, 45.75], [2.77, 9.32, 45.65], [9.6, 0.69, 45.85], [-0.6, 8.3, 45.44], [7.85, 2.14, 45.38], [-1.69, 6.79, 44.83], [0.62, 2.34, 44.1], [-0.07, 9.17, 43.78], [5.64, 9.69, 43.86], [3.0, 9.49, 42.86], [8.19, 2.2, 42.59], [-2.38, 9.7, 42.6], [4.65, 1.01, 42.59], [1.19, 3.5, 42.63], [2.85, 2.46, 42.34], [0.2, 2.34, 41.32], [5.89, 2.29, 41.07], [5.19, 9.58, 41.09], [7.41, 4.64, 40.84], [-2.15, 9.46, 39.87], [2.95, 2.25, 39.56], [2.93, 9.61, 39.55], [9.86, 1.04, 39.55], [-0.52, 8.38, 39.55], [8.04, 2.41, 39.24], [-1.53, 7.23, 38.27], [0.7, 2.29, 38.02], [-0.0, 9.58, 38.04], [5.68, 9.53, 37.78], [3.03, 9.46, 36.82], [8.14, 2.25, 36.51], [-2.25, 9.61, 36.5], [4.67, 1.04, 36.5], [1.21, 3.49, 36.5], [2.85, 2.41, 36.18], [0.2, 2.34, 35.22], [5.89, 2.29, 34.96], [5.19, 9.58, 34.98], [7.41, 4.64, 34.73], [-2.19, 9.39, 33.79], [3.1, 2.18, 33.53], [2.88, 9.61, 33.48], [9.92, 1.04, 33.55], [-0.49, 8.37, 33.4], [8.08, 2.36, 33.37], [-1.44, 7.16, 32.18], [0.96, 2.56, 32.06], [-0.03, 9.7, 32.01], [9.15, 0.05, 31.51], [3.35, 9.68, 30.05], [7.97, 2.44, 30.71], [-2.23, 9.6, 30.29], [-1.76, 6.1, 29.86], [4.85, 8.4, 30.55], [2.54, 2.05, 29.35], [-0.08, 2.35, 29.55], [5.64, 2.79, 29.52], [1.61, 4.1, 46.73], [0.27, 9.45, 46.67], [4.61, 4.4, 45.55], [6.19, 6.9, 45.75], [-0.69, 4.42, 45.65], [2.68, 5.58, 45.85], [6.32, 3.41, 45.44], [0.94, 7.03, 45.38], [5.23, 1.9, 44.83], [4.08, 7.23, 44.1], [6.85, 4.28, 43.78], [2.18, 4.8, 43.86], [-0.46, 4.6, 42.86], [1.27, 7.09, 42.59], [4.53, 4.81, 42.6], [8.11, 5.91, 42.59], [4.64, 8.39, 42.63], [6.31, 7.35, 42.34], [3.66, 7.23, 41.32], [-1.03, 7.18, 41.07], [1.73, 4.69, 41.09], [0.49, 9.53, 40.84], [4.76, 4.57, 39.87], [6.41, 7.14, 39.56], [-0.52, 4.72, 39.55], [2.94, 5.93, 39.55], [6.4, 3.49, 39.55], [1.12, 7.3, 39.24], [5.39, 2.34, 38.27], [4.16, 7.18, 38.02], [6.92, 4.69, 38.04], [2.22, 4.64, 37.78], [-0.42, 4.57, 36.82], [1.22, 7.14, 36.51], [4.66, 4.72, 36.5], [8.13, 5.93, 36.5], [4.67, 8.38, 36.5], [6.31, 7.3, 36.18], [3.66, 7.23, 35.22], [-1.03, 7.18, 34.96], [1.73, 4.69, 34.98], [0.49, 9.53, 34.73], [4.77, 4.53, 33.68], [6.59, 7.04, 33.41], [-0.6, 4.83, 33.36], [2.9, 5.95, 33.49], [6.43, 3.46, 33.46], [1.21, 7.32, 33.29], [5.48, 2.09, 32.21], [4.05, 7.4, 31.96], [7.11, 4.6, 32.0], [2.69, 4.56, 30.86], [0.05, 4.91, 30.41], [1.82, 6.67, 29.09], [5.07, 5.02, 30.33], [4.74, 1.09, 30.23], [1.3, 3.37, 30.35], [6.54, 7.4, 30.46], [4.46, 7.68, 28.79], [-0.62, 7.84, 29.07]], "relaxed_positions_A": [[2.89, 2.3, 7.03], [6.27, 4.74, 7.39], [4.39, 2.21, 7.8], [6.03, 1.92, 7.13], [2.37, 5.06, 7.81], [-0.4, 4.88, 7.74], [1.13, 3.18, 7.9], [0.95, 6.58, 8.23], [4.17, 7.96, 8.44], [7.53, 1.71, 8.12], [9.15, 1.07, 8.03], [2.61, 8.51, 8.14], [7.46, 6.0, 8.48], [4.8, 3.78, 8.56], [4.73, 6.34, 8.37], [7.62, 3.45, 8.57], [0.26, 8.62, 9.11], [1.24, 1.22, 9.12], [10.16, 0.24, 9.32], [-1.57, 4.86, 9.17], [3.47, 4.93, 9.24], [1.76, 9.61, 9.36], [6.73, 1.01, 9.58], [5.3, 8.72, 9.49], [2.34, 3.56, 9.93], [-0.52, 6.25, 9.99], [-0.54, 3.62, 10.12], [2.37, 6.26, 10.1], [-2.57, 8.49, 10.18], [4.19, 1.4, 9.59], [6.21, 6.73, 10.23], [6.19, 3.14, 10.39], [2.49, 1.82, 10.15], [-0.86, 7.96, 10.26], [4.67, 4.9, 10.8], [7.5, 4.93, 10.83], [2.14, 9.02, 11.05], [9.82, 0.8, 11.04], [0.88, 4.87, 11.34], [7.76, 0.02, 11.47], [2.6, 7.35, 11.45], [9.49, 2.49, 11.4], [4.29, 7.56, 11.85], [7.8, 2.3, 11.87], [-0.49, 8.42, 11.97], [2.28, 1.38, 11.88], [4.28, 0.58, 12.48], [-2.61, 9.16, 12.4], [7.79, 5.51, 12.45], [4.31, 4.3, 12.41], [5.27, 2.79, 12.45], [6.8, 6.98, 12.48], [0.14, 3.12, 12.68], [1.59, 6.66, 12.68], [-0.89, 5.78, 12.82], [2.62, 4.0, 12.82], [5.65, 9.19, 13.34], [6.45, 0.59, 13.34], [6.92, 2.45, 13.51], [1.73, 2.45, 13.51], [5.19, 7.34, 13.51], [0.0, 7.34, 13.51], [4.72, 5.48, 13.68], [7.38, 4.3, 13.68], [0.89, 8.89, 14.2], [0.84, 0.89, 14.2], [3.32, 1.77, 14.34], [-1.59, 8.01, 14.34], [8.51, 2.06, 14.51], [3.6, 7.72, 14.51], [-0.86, 4.28, 14.57], [2.59, 5.5, 14.57], [2.59, 9.17, 14.57], [9.51, 0.61, 14.57], [0.47, 6.26, 15.03], [1.26, 3.52, 15.03], [6.08, 7.16, 15.2], [6.02, 2.62, 15.2], [2.59, 0.0, 15.63], [6.05, 4.89, 15.63], [7.78, 7.34, 15.63], [4.32, 2.45, 15.63], [8.18, 5.67, 16.05], [3.92, 4.11, 16.05], [9.21, 0.08, 16.22], [2.9, 9.7, 16.22], [4.32, 7.95, 16.68], [7.78, 1.83, 16.68], [0.86, 3.06, 16.68], [0.86, 6.72, 16.68], [2.57, 6.26, 16.74], [-0.84, 3.52, 16.74], [4.02, 1.28, 16.91], [-2.29, 8.51, 16.91], [1.17, 1.36, 17.05], [0.56, 8.42, 17.05], [7.05, 3.83, 17.58], [5.05, 5.95, 17.58], [3.46, 4.89, 17.74], [5.19, 0.0, 17.74], [0.0, 0.0, 17.74], [-1.73, 4.89, 17.74], [-0.14, 5.95, 17.91], [1.87, 3.83, 17.91], [5.75, 8.42, 18.43], [6.35, 1.36, 18.43], [2.9, 8.51, 18.58], [9.21, 1.28, 18.58], [4.35, 3.52, 18.74], [7.75, 6.26, 18.74], [2.59, 1.83, 18.8], [-0.86, 7.95, 18.8], [6.05, 6.72, 18.8], [6.05, 3.06, 18.8], [-2.29, 9.7, 19.26], [4.02, 0.08, 19.26], [-1.26, 4.11, 19.43], [2.99, 5.67, 19.43], [4.32, 9.78, 19.86], [0.86, 4.89, 19.86], [-0.86, 2.45, 19.86], [2.59, 7.34, 19.86], [0.84, 2.62, 20.29], [0.89, 7.16, 20.29], [6.45, 3.52, 20.46], [5.65, 6.26, 20.46], [7.78, 5.5, 20.92], [4.32, 4.28, 20.92], [4.32, 0.61, 20.92], [-2.59, 9.17, 20.92], [-1.59, 7.72, 20.98], [3.32, 2.06, 20.98], [3.6, 8.01, 21.15], [8.51, 1.77, 21.15], [6.02, 0.89, 21.29], [6.08, 8.89, 21.29], [2.2, 4.3, 21.81], [-0.47, 5.48, 21.81], [0.0, 7.34, 21.98], [5.19, 7.34, 21.98], [1.73, 2.45, 21.98], [6.92, 2.45, 21.98], [1.26, 0.59, 22.15], [0.47, 9.19, 22.15], [7.83, 4.0, 22.68], [4.3, 5.79, 22.65], [6.79, 6.68, 22.83], [5.31, 3.13, 22.78], [1.61, 6.97, 23.01], [0.14, 2.8, 23.01], [2.6, 9.15, 23.01], [9.51, 0.63, 23.08], [-0.83, 4.27, 23.06], [2.6, 5.51, 23.04], [7.39, 1.41, 23.51], [4.7, 8.42, 23.48], [2.59, 2.25, 23.67], [-0.89, 7.54, 23.66], [6.09, 4.87, 24.11], [-0.89, 9.77, 24.0], [4.28, 2.5, 24.06], [-2.57, 7.33, 24.13], [4.62, 0.8, 24.42], [-2.94, 9.02, 24.57], [2.35, 4.92, 24.67], [-0.51, 4.82, 24.69], [0.98, 3.13, 25.27], [0.96, 6.67, 25.28], [4.28, 7.87, 25.1], [7.77, 1.91, 25.15], [9.45, 1.34, 25.31], [2.62, 8.49, 25.26], [7.51, 6.15, 25.41], [4.69, 3.56, 25.38], [4.71, 6.21, 25.42], [7.5, 3.59, 25.63], [0.18, 8.74, 26.19], [1.6, 1.09, 26.37], [-3.38, 9.7, 26.29], [-1.59, 4.9, 26.27], [3.52, 4.94, 26.29], [5.03, 0.12, 26.0], [6.6, 1.06, 26.2], [5.33, 8.64, 26.26], [2.54, 3.51, 26.92], [-0.56, 6.29, 26.87], [-0.42, 3.63, 26.97], [2.42, 6.27, 26.89], [-2.61, 8.32, 27.27], [4.39, 1.18, 27.45], [6.12, 6.69, 27.19], [5.97, 3.1, 27.33], [2.75, 1.91, 27.49], [-0.94, 7.91, 27.3], [4.81, 4.94, 27.7], [7.64, 5.19, 28.04], [9.79, 0.53, 27.9], [7.69, 0.0, 27.79], [-0.81, 2.29, 27.94], [7.85, 2.17, 28.21], [5.06, 9.0, 46.72], [7.18, 4.56, 46.66], [-2.31, 9.3, 45.54], [2.73, 2.02, 45.74], [2.76, 9.32, 45.64], [9.59, 0.7, 45.84], [-0.6, 8.3, 45.43], [7.85, 2.15, 45.37], [-1.69, 6.79, 44.82], [0.61, 2.35, 44.09], [-0.08, 9.18, 43.77], [5.63, 9.7, 43.85], [2.99, 9.49, 42.85], [8.18, 2.2, 42.58], [-2.39, 9.71, 42.59], [4.64, 1.02, 42.58], [1.18, 3.51, 42.62], [2.84, 2.46, 42.33], [0.19, 2.35, 41.31], [5.88, 2.29, 41.06], [5.18, 9.58, 41.08], [7.4, 4.64, 40.83], [-2.16, 9.46, 39.86], [2.95, 2.26, 39.55], [2.93, 9.61, 39.54], [9.85, 1.05, 39.54], [-0.52, 8.38, 39.54], [8.03, 2.41, 39.23], [-1.53, 7.24, 38.26], [0.7, 2.29, 38.01], [-0.01, 9.58, 38.03], [5.67, 9.53, 37.77], [3.03, 9.46, 36.81], [8.13, 2.26, 36.5], [-2.26, 9.61, 36.49], [4.67, 1.05, 36.49], [1.21, 3.49, 36.49], [2.84, 2.41, 36.17], [0.19, 2.35, 35.21], [5.88, 2.29, 34.95], [5.18, 9.58, 34.97], [7.4, 4.64, 34.72], [-2.19, 9.4, 33.79], [3.09, 2.2, 33.5], [2.87, 9.63, 33.45], [9.91, 1.05, 33.53], [-0.5, 8.39, 33.39], [8.08, 2.36, 33.38], [-1.43, 7.17, 32.18], [0.91, 2.56, 32.07], [-0.02, 9.72, 32.02], [9.12, 0.06, 31.52], [3.34, 9.68, 30.05], [7.96, 2.44, 30.7], [-2.28, 9.6, 30.2], [-1.75, 6.09, 29.82], [4.84, 8.4, 30.56], [2.54, 2.06, 29.37], [-0.08, 2.36, 29.55], [5.63, 2.76, 29.53], [1.6, 4.11, 46.72], [0.26, 9.45, 46.66], [4.6, 4.4, 45.54], [6.19, 6.91, 45.74], [-0.7, 4.43, 45.64], [2.68, 5.59, 45.84], [6.31, 3.41, 45.43], [0.93, 7.04, 45.37], [5.22, 1.9, 44.82], [4.07, 7.24, 44.09], [6.84, 4.29, 43.77], [2.17, 4.8, 43.85], [-0.47, 4.6, 42.85], [1.26, 7.09, 42.58], [4.53, 4.82, 42.59], [8.1, 5.91, 42.58], [4.64, 8.4, 42.62], [6.3, 7.35, 42.33], [3.65, 7.24, 41.31], [-1.03, 7.18, 41.06], [1.72, 4.69, 41.08], [0.48, 9.53, 40.83], [4.76, 4.57, 39.86], [6.41, 7.15, 39.55], [-0.53, 4.72, 39.54], [2.94, 5.94, 39.54], [6.39, 3.49, 39.54], [1.12, 7.3, 39.23], [5.38, 2.35, 38.26], [4.16, 7.18, 38.01], [6.91, 4.69, 38.03], [2.21, 4.64, 37.77], [-0.43, 4.57, 36.81], [1.22, 7.15, 36.5], [4.66, 4.72, 36.49], [8.12, 5.94, 36.49], [4.67, 8.38, 36.49], [6.3, 7.3, 36.17], [3.65, 7.24, 35.21], [-1.03, 7.18, 34.95], [1.72, 4.69, 34.97], [0.48, 9.53, 34.72], [4.77, 4.55, 33.69], [6.6, 7.05, 33.38], [-0.6, 4.84, 33.34], [2.9, 5.97, 33.47], [6.42, 3.46, 33.45], [1.21, 7.32, 33.31], [5.47, 2.1, 32.2], [4.03, 7.4, 31.96], [7.1, 4.6, 32.0], [2.69, 4.52, 30.95], [0.07, 4.92, 30.39], [1.83, 6.67, 29.09], [5.06, 5.01, 30.31], [4.72, 1.07, 30.2], [1.29, 3.37, 30.37], [6.52, 7.41, 30.51], [4.47, 7.67, 28.81], [-0.6, 7.83, 29.08]], "largest_force_eV_per_A": 0.038}, "notes_on_the_results": {"warnings": ["Y₃Al₅O₁₂'s bare levels, and so the dipole, are those of its partly filled plane, and may be far from a real surface's. So may the line-up, where the crystals hardly bond.", "Ba₂BiSbO₆'s bare levels, and so the dipole, are those of its partly filled plane, and may be far from a real surface's. So may the line-up, where the crystals hardly bond.", "The joined cell has rearranged, moving an atom of Ba in Ba₂BiSbO₆ by 1.5 Å, and another search could end elsewhere.", "Alone, the slab of Y₃Al₅O₁₂ has rearranged, moving an atom of O by 2.8 Å. Its bare levels are that slab's, and the work is measured against it.", "The method joins the film to the table's slab again only where under 0.5 J/m² of work is left, so this joined cell is the search's own, and may not be the lowest. A lower one would have a higher work, and could have another line-up and dipole.", "The comparison with measurements had each search's own bare slabs and joined cell, so it doesn't test a work that is found this way.", "The comparison with measurements had no search of the whole zone, and took every spin–orbit shift from r²SCAN, so it doesn't test how the edges of Ba₂BiSbO₆ are found here."]}, "run_times": ["structure search with the learned potential PET-MAD and D3 (320 atoms): 1,444 s on 16 vCPUs (AMD EPYC).", "r²SCAN+rVV10 potentials and edges of a bulk crystal in our DFT code, 2 runs (10 to 80 atoms): 5 to 13 s each on 16 vCPUs (AMD EPYC).", "HSE06 band edges of a bulk crystal in our DFT code (80 atoms): 28 s on 60 vCPUs (AMD EPYC).", "HSE06 band edges of a bulk crystal in our DFT code (10 atoms): 11 s on 16 vCPUs (Intel Xeon).", "r²SCAN+rVV10 relaxation of a slab in our DFT code, 5 runs (120 to 320 atoms): 99 to 3,582 s each on 16 vCPUs (AMD EPYC, Intel Xeon).", "r²SCAN+rVV10 single point of a slab in our DFT code, 5 runs (120 to 320 atoms): 53 to 722 s each on 16 vCPUs (Intel Xeon).", "r²SCAN+rVV10 single point of the table's slab in our DFT code (200 atoms): 101 s on 16 vCPUs (AMD EPYC).", "HSE06 band edges of Y₃Al₅O₁₂, at listed points and over the zone, in our DFT code (80 atoms): 61 s on 16 vCPUs (AMD EPYC).", "HSE06 band edges of Ba₂BiSbO₆, at listed points and over the zone, in our DFT code (10 atoms): 13 s on 16 vCPUs (AMD EPYC).", "HSE06 band edges of Ba₂BiSbO₆ over the zone, without and with spin–orbit coupling, each started from r²SCAN, in our DFT code (10 atoms): 150 s on 16 vCPUs (Intel Xeon)."]}